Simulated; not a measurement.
{"film": "amorphous In₂O₃", "defect": "one H in an oxygen vacancy", "series": "Single H atoms in oxygen vacancies in amorphous In₂O₃, from site to site", "method": "Plane-wave PAW DFT in our DFT code, at the one k-point (¼, ¼, ¼) and at the film's own fixed lattice. r²SCAN found the structures, with the middle of a smooth cutoff at 330 eV in the searches and then at 540 eV. HSE06, DD-PBE0 and HISS are single points at those structures, at 510 eV. DD-PBE0 has 1/ε∞ = 0.243 of exact exchange, by the film's calculated ε∞, and HISS is a double range-separated hybrid. An even number of electrons was relaxed without spin, and then tested for a lower magnetic state in r²SCAN, but in the hybrids only at saddles with a narrow gap. \"HSE06, relaxed\" is no single point, but has each structure converged again in HSE06. At each charge DFT relaxed starting structures about the site, and for a full shell that stayed there a learned potential proposed more. The lowest form at the site was taken, which needn't be the lowest in the cell. Where hops were searched, it then settled, step by step, into any lower minimum that it reaches with its electrons kept, either over less than 0.2 eV or, if that minimum is no hop away, by a way no higher than its lowest hop. Values are for the settled form unless they say otherwise. Only forms with the H on metal were searched, and a hydroxyl beside trapped electrons may lie lower. Further electrons count as the defect's if a metal within 4.2 Å of the H has a good share of them, so their trap may be a new bond beside it. Some starts at −1 moved metals or an O by 1 to 3 Å to make room for one, and how fast such a form arises is unknown. The learned potential followed up only the first round of those starts, and only where that gave a new or lower form. A hop moves an O or H by over 1.5 Å to another site, or changes what an H is bonded to. It keeps any trapped electrons at every minimum and saddle on its way, and in r²SCAN has a barrier back of at least 0.15 eV. Its barrier is r²SCAN's highest saddle over the start, with no zero-point energy or correction for images. Where it has several, those within 0.1 eV of that one were tested too, and some lower ones, as where its prefactor is large. Its rate adds the waiting time over any of them that lengthens the wait by a quarter or more in some method. An untested one may still be the slowest. A rate is along that one way, and counts no time in any minimum but the start. A hop's end may fall further. A single hop may be undone, so these aren't the activation energies of diffusion. Climbing-image nudged elastic bands (NEBs) ran towards the likeliest neighbouring minima. A saddle was sought at each hump, and any that converged was relaxed down both sides, until saddles, or NEBs with no hump, joined the two ends, or a few rounds had run. The lowest hops found are given, with each sort of end in turn. Rates are from harmonic transition-state theory with quantum modes and no thermal expansion, times Skodje and Truhlar's tunnelling factor for a parabolic barrier. A prefactor is one saddle's rate divided by exp(−barrier/kT), so it includes the zero-point energy, which the barrier leaves out. Every method's rate has r²SCAN's prefactor, in which any other mode within 15 cm⁻¹ of zero counts as 15. The modes are the whole cell's, at the lower cutoff. Structures and charges are r²SCAN's. In, Ga and Zn count as bonded to O within 2.65, 2.35 and 2.5 Å, and to H within 2.45, 2.2 and 2.25. A bond to O is broken or made if it passes that by 0.15 Å on both sides. Coordinates are in Å from the O, the vacant site, the H or the middle of two H.", "film's_making": "The film is modelled by 7 cubic, periodic and stoichiometric cells of 180 atoms, with no surface and no hydrogen of their own. A learned potential cooled each from a melt, at 30 K/ps from 1,900 to 700 K, at no pressure. Most compositions were cooled more slowly, but those like this one then tend to crystallise. 5 more of this film's cells were dropped for beginning to crystallise. r²SCAN relaxed the cells to zero pressure, though a cube keeps a shear stress of about 1 GPa, and aged them: it put a vacancy (neutral, and +2) or a proton at each O, or a hydride beside each metal atom, relaxed, undid that and relaxed again, and kept any form that was over 0.04 eV lower with no O–O or metal–metal bond. A wider search can still find lower ones. A sputtered or ALD film isn't made so, and its structure may differ.", "known_errors": "At 34 sites r²SCAN's search was repeated with twice the effort and another seed. Of their 50 lowest barriers, 37 stayed within 0.05 eV. The rest moved by a median of 24%, and three several-fold, mostly as the defect began in another form. At the full cutoff and with opposite finite differences, 12 hops' r²SCAN prefactors moved by 0.08 of a decade (root mean square; 20%), but the harmonic approximation itself wasn't tested. Converged again in cells eight times as large, in r²SCAN at the lower cutoff, 61 barriers moved by 0.10 eV (root mean square; 12% of their mean), and most where the defect rearranges the film widely. Nine more had saddles whose filled level lay over r²SCAN's conduction edge or within 0.3 eV of it, and at least four of those ionised. Even with their electrons kept at the defect, the nine fell by 25% on average (17% in HSE06 at those structures), and two by over 75%. At the same structures, 31 r²SCAN barriers differed in VASP by 0.05 eV (root mean square; 6%). Against the RPA at the same structures, 36 barriers of defects with H were on average 12% lower in r²SCAN, and 7 to 8% in HSE06 and DD-PBE0, while HISS's scattered by 12%. For 24 of bare vacancies, the root mean square difference was 5% in HSE06 and DD-PBE0, 10% in r²SCAN and 14% in HISS.", "lab_check": "We found no measured barrier or rate that is known to be this defect's, so these values are unchecked. Models of films' anneals and transistors' drift that were built on like calculations have missed their tests against measurements.", "cell": {"atoms": "In72 O108", "side_Å": 13.55, "film's_density_g/cm³": 6.77}, "site": "cell 2, site 152 (In4), an O that was chosen at random, apart from its cell's others", "charges": [{"charge": "+1", "start": {"vacant_O_site_in_the_perfect_film": {"its_metals_(and_how_many_O_each_has)": "In at 2.12 Å (6 O), In at 2.15 Å (5 O), In at 2.17 Å (5 O), In at 2.47 Å (5 O)", "Bader_charge_e": -1.29, "electron's_potential_energy_over_the_mean_at_O_eV": -0.19}, "hydrogen_is": "H on metal", "hydrogen": [{"nearest_O_Å": 2.534, "its_metals": "In at 1.81 Å (5 O), In at 2.21 Å (5 O)", "Bader_charge_e": -0.43}]}, "search": "52 relaxations at neighbouring places, 21 NEBs and 32 saddles", "ionising": "It can give electrons to the conduction band, as it becomes a hydroxyl. In r²SCAN the lowest such way found has its top 0.96 eV over the start. That is only an upper bound, and has no rate, since the band lies well over its true edge at this k-point.", "hops": "None with a converged saddle and its electrons trapped all the way was found within about 3 eV, which doesn't show that there is none."}], "note_on_the_runs": "A run of rough relaxations has up to four, with the time of all and the steps of the longest.", "run_times": ["rough r²SCAN relaxations of a search, in our DFT code, 18 runs (180 atoms): 433 to 769 s each on 8 vCPUs (AMD EPYC).", "rough r²SCAN bands, with their saddles and descents, in our DFT code, 21 runs (180 atoms): 195 to 2,849 s each on 8 vCPUs (AMD EPYC, Intel Xeon).", "r²SCAN saddle search and single point, in our DFT code (180 atoms): 398 s on 8 vCPUs (AMD EPYC)."]}